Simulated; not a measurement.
{"formula": "ZrTiRh2", "space_group": "Cmcm", "property": "orbital make-up of the electronic states", "method": {"name": "r²SCAN, with Löwdin's projections of the states", "program": "our DFT code", "known_error": "In our tests on 61 crystals, our DFT code and VASP agreed within 0.05 eV on a centre and 1 point on a share nine times in ten, but another choice of orbitals often changes a share by 10 to 60% of itself, and typically moves a centre by 0.1 eV, or by 0.3 for an early metal's d and 0.7 for a metal's p."}, "notes": ["Our DFT code projects the states on free atoms' orbitals, made orthogonal by Löwdin's method, and our own script averages over energy, so counts and shares are approximate.", "A shell's centre is the mean energy of the middle 80% of its filled states, over all its element's atoms, and its marks are the means around their 10% and 90% points. Its count includes its share of the bonds, so a formally empty shell has one too.", "Energies are from the Fermi level, and states are counted down to −12 eV, or −17 for Zr 4d and Ti 3d. A shell may have gaps between its marks, so its centre is a mean and needn't be a level. Weight in a distant band can pull a mark far out, and the centre too.", "Densities of states are of both spins, and are converged to about 5%, except beside narrow peaks and in dips. Those at the Fermi level are averaged over about 0.1 eV, so beside a steep edge they take in its tail.", "The rest of the states lies in shells that aren't named, such as most elements' outer s, or in no orbital, as between the atoms. Most metals' empty p shells aren't projected on, so their neighbours' counts and shares take in part of that weight."], "values": {"filled_shells": {"Zr 4d": {"electrons_per_atom": 2.9, "centre_eV": -2.65, "lower_mark_eV": -4.6, "upper_mark_eV": -0.6}, "Ti 3d": {"electrons_per_atom": 2.7, "centre_eV": -2.92, "lower_mark_eV": -4.8, "upper_mark_eV": -0.6}, "Rh 4d": {"electrons_per_atom": 8.3, "centre_eV": -3.38, "lower_mark_eV": -4.7, "upper_mark_eV": -1.8}}, "states_at_the_fermi_level_per_eV_per_atom": 0.49, "mean_states_per_eV_per_atom_in_ranges_from_the_fermi_level": {"−1.5 to 0 eV": 0.54, "−0.3 to 0 eV": 0.39, "0 to 0.3 eV": 0.73, "0 to 1.5 eV": 1.28}, "shares_at_the_fermi_level_percent": {"Ti 3d": 31, "Rh 4d": 28, "Zr 4d": 21, "the rest": 20}, "states_at_the_fermi_level_per_eV_per_atom_of_its_element": {"Zr 4d": 0.41, "Ti 3d": 0.61, "Rh 4d": 0.28}}, "structure": {"cell": {"a": 3.201, "b": 19.056, "c": 4.324}, "sites": [["Zr", "4c", 0, 0.1918, 0.25], ["Ti", "4c", 0, 0.943, 0.25], ["Rh", "4c", 0, 0.3377, 0.25], ["Rh", "4c", 0, 0.5541, 0.25]], "relaxed_in": "r²SCAN", "starting_structure": "a guess, made by putting other elements into another crystal's structure, and relaxing or resizing it with learned potentials"}, "ground_state": {"method": "r²SCAN", "program": "our DFT code", "energy_above_hull_meV_per_atom": 0, "magnetic_order": "none"}, "notes_on_the_results": {"notes": ["Within 1.5 eV of the Fermi level the density of states, per eV and atom and averaged over about 0.1 eV, is highest (1.74) at +0.80 eV. Within 1.5 eV of the Fermi level it is lowest (0.38) at −0.20 eV."]}, "run_times": {"this_property": ["Our DFT code, r²SCAN single point with density of states (8 atoms, 968 k-points, 6,615-point k-mesh for the density of states): 53 s on 16 vCPUs (AMD EPYC)."]}}